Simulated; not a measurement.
{"series": "Pairs of a vacancy of Zr with a defect on a site of O in polar Hf0.5Zr0.5O2 with its cations ordered, at the charge -3", "what_changes": "the partner", "about": "These values are gathered from the members' own records, and the series may have further members that aren't given here. A pair of members is compared in the methods that have both. The methods disagree on it if two put it in opposite orders, each by more than any stated margin, and it's otherwise too close to tell if one is within that margin. Signs are counted likewise. A percentage is null where the mean size is within the margin. Agreement between methods doesn't show that they're right.", "quantities": [{"quantity": "the relaxation volume with the Fermi level tied to the valence band's edge, in Å³", "methods_and_checks": ["Plane-wave PAW DFT, from supercells' stresses, with each method on its own lattice. Against measurements, and as a share of their mean size, HSE06 missed the volumes of 12 dopants in Si, Ge, GaAs and diamond by 20% on average, the pressure shifts of 16 levels in Si, Ge, GaAs and InP by 19%, and the traceless dipoles of 6 defects in Si and diamond by 26%, with every clear sign right. Most of those levels' shifts are largely the band's own. No other host was checked, and so no oxide or nitride."], "members": [{"member": "F on a site of O", "HSE06": 7.3, "DD-r²SCAN": 6.9, "r²SCAN": 6.6}, {"member": "a vacancy of O", "HSE06": 6.7, "DD-r²SCAN": 6.5, "r²SCAN": 6.3, "HSEsol": 6.7}], "agreement": {"margin": 0.7, "all methods": {"on_each_member's_sign": {"agree": 2, "disagree": 0}, "on_each_pair's_order": {"agree": 0, "disagree": 0, "too_close_to_tell": 1}}, "DD-r²SCAN against HSE06": {"on_each_member's_sign": {"agree": 2, "disagree": 0}, "on_each_pair's_order": {"agree": 0, "disagree": 0, "too_close_to_tell": 1}, "mean_difference": -0.3, "mean_absolute_difference_as_percent_of_the_mean_size": 4.3, "mean_absolute_difference_in_changes_between_members_as_percent_of_their_mean_size": null}, "r²SCAN against HSE06": {"on_each_member's_sign": {"agree": 2, "disagree": 0}, "on_each_pair's_order": {"agree": 0, "disagree": 0, "too_close_to_tell": 1}, "mean_difference": -0.55, "mean_absolute_difference_as_percent_of_the_mean_size": 7.9, "mean_absolute_difference_in_changes_between_members_as_percent_of_their_mean_size": null}}}]}